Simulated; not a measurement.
{"what": "One Ar atom of 50 eV hits hydroxylated monoclinic HfO₂(-111), with 2.3 terminal OH, 2.3 bridging OH and 2.3 H₂O per nm², along the normal, as an ion from a plasma would", "aimed_at": "point 1 of an evenly scattered sequence", "series": "Other records change one of the energy, the projectile, the angle, the aim and the surface.", "method": "Born–Oppenheimer dynamics on r²SCAN forces from plane-wave PAW DFT in VASP, at a cutoff of 400 eV, with the PAW files H_GW, O_GW_new, Hf_sv_GW and Ar_GW, the Γ point, Gaussian smearing of 0.08 eV and no dipole correction. Our script moved the atoms by velocity Verlet, with a varying time step. The slab was relaxed in r²SCAN, to forces of 0.03 eV/Å, and starts at rest, with no thermal or zero-point motion. The Ar arrives as a neutral atom with 50 eV far from the surface, and stands for an ion that has been neutralised on its way in. The atoms at the slab's back are on weak springs, with friction and a mass of at least 16 daltons, so that they take up the shock as a deep solid would. Atoms over 4.6 Å to the side of the first contact have a weaker friction, which takes up what would have spread sideways, unless the projectile has touched them or they're off their sites. Spin-polarised states are tried as atoms come loose. They're also tried every 70 steps while a bond is broken. From 159 fs on, up to 32 more trials come every four steps while a recoil of B, C, N, O, S, Se, Mo or W that has been torn from its bonds has no moment, or has come back with a high spin (when a lower one is tried), and up to 20 of them every ten steps while a bond is broken and there's no spin. A torn recoil counts as loose. If a trial's state is lower, and the atom or group that gains the moment is loose, that gets the difference back as motion, having been pulled back by too high a state. Otherwise the difference is lost. Whatever comes clear of the slab is taken out of the cell, and its energy is corrected for the rest of its way by calculating it and the slab apart. The run ends 60 fs after the last atom had 1 eV or was on its way out, or at a limit of time or steps. It goes on for up to 510 fs after the hardest collision while a halogen, or a projectile heavier than He, is driven in and most of the energy is potential, since it may then rebound. If a bond has changed, an atom other than H is over 2 Å from its place, or the slab has gained or lost an atom, it's then relaxed with its back held, which is a sudden quench.", "surface": "The slab was cut from the bulk crystal, with 3 trilayers, of which the lowest is held. Water was partly split on it, at places that were sought with the learned potential PET-MAD and ranked in r²SCAN+rVV10. Its back has the same ending, which is held too. For this impact it was thickened by 3.1 Å of its crystal. The cell is Hf₄₈O₁₀₈H₂₄, over 131 Å², and 14.5 Å thick. Here only 48 atoms count as its back, and the rest are free.", "known_errors": "This is one trajectory, and no yield or mean. The first collision changes smoothly with the aim and the energy, but what leaves and what damage stays can change wholly with a shift of a few tenths of an Å, as a real surface's vibrations would bring. The surface is undamaged, where one under a plasma is soon disordered. The electrons stay in their ground state, so an ion's neutralisation energy and any heating of the electrons are left out. Along the part of its path that lies no more than 1 Å outside the slab, Lindhard and Scharff's formula puts the projectile's loss to them at 4.4 eV (9% of its energy), which is only a rough guide for so slow an atom, and ignores the slab's gap, which should lessen it. The usual cells' sizes and frictions were tested with the learned potential NEP89 and a ZBL repulsion, on 780 impacts of Ar at 25 to 75 eV on 13 surfaces, against cells of about 800 to 1,500 atoms, which for the amorphous ones were wider but no deeper. The projectile's fate was the same in 97%, and the energy that it kept differed by a mean 0.4% of the impact's. Where either cell lost an atom off its top, both lost as many in about 70%. The counts of broken bonds differed by 28% of their mean. This sort of impact hasn't been checked against measurements.", "doubts": ["Some of these results are doubtful; see the notes after them."], "depths": "Depths count down from the host's top, which is the highest atom of its own elements in the slab at rest, outside any loose molecule, and are negative above that. Bonds are judged by distance.", "first_atoms_near_the_line_of_flight_in_r²SCAN": [{"atom": "H", "depth_Å": -0.23, "off_the_line_by_Å": 1.16, "bonded_to": "1 O", "its_shortest_bond_Å": 0.97, "Bader_charge_e": 0.65}, {"atom": "O", "depth_Å": 0.32, "off_the_line_by_Å": 1.18, "bonded_to": "1 Hf and 1 H", "its_shortest_bond_Å": 0.97, "Bader_charge_e": -1.34}, {"atom": "H", "depth_Å": -0.04, "off_the_line_by_Å": 1.75, "bonded_to": "1 O", "its_shortest_bond_Å": 1.02, "Bader_charge_e": 0.7}, {"atom": "Hf", "depth_Å": 2.37, "off_the_line_by_Å": 0.86, "bonded_to": "7 O", "its_shortest_bond_Å": 2.07, "Bader_charge_e": 2.65}], "outcome_in_r²SCAN": "The Ar is reflected, and keeps 8.64 eV (17.3% of its energy). Nothing else leaves within 317 fs. Once relaxed, atoms of the slab that have moved by over 1 Å: 3 O and 6 H (the deepest began 1.0 Å beneath the host's top), of which 2 took a like atom's place (1 with no change of bonds, as when a group turns). The furthest move is 5.85 Å. Bonds between its remaining atoms that are broken: 3 Hf–O and 1 O–H. New ones: 3 Hf–O and 1 O–H (1.04 to 2.35 Å).", "the_trajectory_in_r²SCAN": {"fs": 317, "steps": 400, "the_projectile's_greatest_depth_Å": 1.97, "its_closest_approaches_Å": {"H": 1.63, "Hf": 1.69, "O": 1.68}, "what_came_clear": [{"what": "Ar", "through": "the top", "clear_after_fs": 178, "kinetic_energy_far_away_eV": 8.64, "degrees_from_the_normal": 33, "turned_by_degrees": 147, "cost_of_the_rest_of_its_way_when_taken_out_eV": 0.02}], "greatest_kinetic_energy_of_one_of_the_slab's_atoms_eV": {"O": {"in_the_trajectory": 9.52, "from_a_head-on_collision_of_two_free_atoms": 40.84}, "Hf": {"in_the_trajectory": 6.9, "from_a_head-on_collision_of_two_free_atoms": 29.89}, "H": {"in_the_trajectory": 1.33, "from_a_head-on_collision_of_two_free_atoms": 4.8}}, "where_the_energy_is_at_the_end_eV": {"the_motion_of_all_that_left": 8.64, "the_motion_of_all_that_stayed": 14.07, "potential_energy": 18.77, "taken_up_by_friction": 10.17, "lost_by_the_total's_error": -1.65}, "some_steps": {"columns": ["fs", "the projectile's depth, Å", "its kinetic energy, eV", "its nearest atom, Å", "the slab's kinetic energy, eV", "the potential energy, eV"], "rows": [[0.8, -2.95, 50.02, "H 2.96", 0.0, -0.02], [5.0, -2.3, 49.91, "H 2.38", 0.0, 0.08], [9.2, -1.66, 48.87, "H 1.87", 0.03, 1.09], [13.4, -1.02, 44.26, "H 1.63", 0.8, 4.92], [17.8, -0.42, 37.08, "O 1.68", 4.75, 8.17], [22.7, 0.2, 34.27, "O 1.99", 9.98, 5.73], [28.0, 0.83, 30.65, "Hf 2.05", 10.53, 8.79], [34.3, 1.45, 22.35, "O 1.91", 8.88, 18.79], [43.5, 1.94, 4.71, "Hf 1.69", 17.15, 28.17], [68.4, 1.41, 6.1, "O 2.15", 19.18, 24.52], [108.6, -0.61, 8.69, "O 2.86", 12.5, 27.74], [137.6, -2.15, 8.6, "H 2.72", 16.68, 22.86], [176.5, -4.27, 8.66, "O 3.68", 19.93, 18.34], [216.6, null, null, null, 17.78, 18.73], [298.3, null, null, null, 15.8, 17.69]]}}, "the_hardest_collision": {"about": "The step with the greatest force on the projectile, before anything had left. Its potential energy counts from the slab at rest and the projectile far away, and is a single point in each method on r²SCAN's structures.", "fs": 43.5, "depth_Å": 1.94, "nearest_atom": "Hf", "distance_Å": 1.69, "r²SCAN_force_eV_per_Å": 47.3, "the_projectile's_kinetic_energy_eV": 4.71, "potential_energy_eV": {"r²SCAN": 28.17, "r²SCAN+rVV10": 27.86, "PBEsol": 26.48, "RPBE": 29.19}, "the_methods'_spread": "2.71 eV, which is 5% of the impact's energy"}, "afterwards": {"about": "The slab was relaxed in r²SCAN to forces of 0.04 eV/Å, which can leave a few tenths of an eV of strain. The lasting energy is that of this slab, and of each atom or group that was taken out, relaxed and at rest, over the untouched slab's and the free projectile's. The other methods' are single points on r²SCAN's structures.", "lasting_energy_eV (negative is downhill)": {"r²SCAN": 1.06, "r²SCAN+rVV10": 1.11, "PBEsol": 1.0, "RPBE": 0.88}, "methods_on_its_sign": "they agree", "starting_places_with_no_like_atom_within_1_Å": "2 O and 5 H", "the_furthest_moves_of_over_1_Å": ["H from 4.08 5.01 0.08 to 1.92 -0.43 0.04", "O from 3.71 4.11 0.00 to 2.19 0.50 0.27", "H from 4.53 3.50 0.04 to 2.96 0.44 0.85", "H from -1.21 -3.17 -0.53 to -4.47 -2.56 0.54", "H from 0.36 -1.10 0.23 to -1.52 -3.97 -0.11", "O from -0.43 -1.10 -0.32 to -1.66 -3.91 -1.07", "O from -1.74 -3.87 -0.97 to -3.52 -2.50 0.30", "H from -1.74 -0.18 0.04 to -3.35 -1.47 0.29", "H from -0.55 4.19 -0.53 to -1.41 2.71 -0.46"]}, "starting_structure": {"about": "36 atoms at and beneath the first contact, relaxed in r²SCAN. All places are in Cartesian Å, with x and y from the aim, and z from the host's top. The line of flight crosses x = y = 0 at z = 2.20.", "cell": [[11.87, 0.0, 0.0], [-4.945, 11.033, 0.0], [0.0, 0.0, 28.5]], "r²SCAN_gap_on_these_k-points_eV": 4.8, "atoms": ["H 0.36 -1.10 0.23", "H -2.19 1.33 0.08", "H 3.42 -2.35 0.08", "H -1.74 -0.18 0.04", "O -2.56 0.43 0.00", "O 3.05 -3.25 0.00", "O -0.43 -1.10 -0.32", "H -1.21 -3.17 -0.53", "H -0.55 4.19 -0.53", "H 5.05 0.51 -0.53", "O -1.08 3.48 -0.97", "O -1.74 -3.87 -0.97", "O 4.53 -0.19 -0.97", "O 1.78 2.46 -1.52", "O -4.49 -1.22 -1.52", "O 1.12 -4.89 -1.52", "O 1.93 -1.21 -1.71", "O -3.67 2.46 -1.71", "Hf 2.89 0.66 -2.09", "Hf -3.37 -3.01 -2.09", "Hf -3.24 0.39 -2.18", "Hf 2.36 -3.29 -2.18", "O -2.10 -1.42 -2.29", "O 4.17 2.25 -2.29", "O -1.21 0.99 -2.32", "Hf -0.11 -0.85 -2.37", "Hf 0.04 2.54 -2.66", "O 0.32 -2.83 -2.97", "O 1.12 0.71 -3.25", "O -1.69 3.48 -3.57", "O 3.91 -0.19 -3.57", "O -3.20 0.11 -4.22", "O -0.48 -0.89 -4.61", "O 0.33 2.65 -4.79", "O 1.93 -1.14 -5.37", "Hf 0.80 0.66 -5.42"]}, "notes_on_the_results": {"doubts": ["The total energy rose by up to 1.65 eV (3% of the impact's energy).", "The run reached its limit of steps at 317 fs, so more might yet have happened."]}, "run_times": ["r²SCAN relaxation in VASP (180 atoms): 3,686 s on 32 vCPUs (AMD EPYC).", "single points of a free atom or molecule in VASP, in several spin states (r²SCAN) (1 atoms): 32 s on 16 vCPUs (AMD EPYC).", "a leg of a r²SCAN trajectory in VASP, 9 runs (181 atoms): 3,429 to 7,984 s each on 32 vCPUs (AMD EPYC).", "single points in VASP (r²SCAN, r²SCAN+rVV10, PBEsol, RPBE), 3 runs (180 to 181 atoms): 614 to 630 s each on 32 vCPUs (AMD EPYC, Intel Xeon).", "single points of a free atom or molecule in VASP, in several spin states (r²SCAN, r²SCAN+rVV10, PBEsol, RPBE) (1 atoms): 54 s on 16 vCPUs (AMD EPYC).", "r²SCAN relaxation in VASP, after an impact, 2 runs (180 atoms): 1,883 to 5,742 s each on 32 vCPUs (AMD EPYC, Intel Xeon).", "r²SCAN single point in VASP, with Bader's charges by critic2 (180 atoms): 427 s on 32 vCPUs (AMD EPYC)."]}